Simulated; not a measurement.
{"property": "local vibrational modes of a defect", "host": "4H-SiC", "formula": "SiC", "defect": "Cl on a site of C paired with an interstitial H", "symbol": "Cl_C–H_i", "charge": "+1", "space_group_of_the_host": "P6_3mc", "series": ["Local modes of an interstitial H paired with another defect, in 4H-SiC", "Local modes of Cl_C–H_i in 4H-SiC, by charge", "Local modes of Cl_C–H_i(+1) across hosts"], "method": "Every value is calculated by DFT, and not measured, in the plane-wave PAW program VASP 6.6.1, and is in the meta-GGA r²SCAN unless it's under another method's name. The cell has 96 sites, on the lattice of r²SCAN in our DFT code, with one mean-value k-point, a cutoff of 500 eV and the PAW files C_GW_new, Cl_GW, H_GW and Si. Its charge has a uniform background, and its forces no correction for that. Each run began with a rough one in PBEsol, from neutral atoms, whose mismatch in charge can set off a BRMIX warning there. The form and spin that it starts from were the lowest at this charge in HSE06, in a search of many sites, shapes and spins in our DFT code, on an earlier build, in which this charge is stable for some Fermi levels. That leaves out states whose carrier spreads into the host's bands. Such a search misses a lower form in about 4% of cases. r²SCAN relaxed that start, and moved the light atom (H#1) by ±0.02 Å along three axes. The other force constants began as the perfect supercell's in r²SCAN, with guessed springs for new bonds. Those that a local mode needs were then calculated, by further moves along it, until at least 95% of it lay along calculated moves. That analysis is by our own code. To compare methods, the screened hybrid HSE06 and the GGAs PBEsol and RPBE were each set to relax the defect in that cell, and to move it there along the highest of those modes, up to three (only the highest of a degenerate set), allowing for a small change in their shape. All keep that one lattice. Each method's own would change its values. A stretch's anharmonic levels solve Schrödinger's equation on r²SCAN's curve along that mode alone. That leaves out its coupling to bends, rotation and the neighbours' own motion, which matters most for H between two atoms or in a strong hydrogen bond. There is no dispersion term, spin–orbit coupling, temperature or zero-point expansion of the lattice.", "lab_check": "For modes of H, r²SCAN passed a check against 43 measured lines, mostly stretches, in Si, Ge, III–V and II–VI compounds and oxides. Taking the anharmonic fundamental where one is given, it was 3.3% off on average and 12% at worst, and its changes between defects in one host were 15% off, with the right sign in all 61 that were over 3%. Ten of those stretches have only a harmonic value, which was 5% too high on average. With the same anharmonic shifts, HSE06 was about 4% off (mostly too high), PBEsol 6% (mostly too low) and RPBE 3%. Over both H and heavier atoms, 45 isotope shifts were 4.6% off. Most of the measured lines were read in abstracts, reviews and tables, and no mode in a gap of the host's bands was among them.", "known_error": "In 95 defects in oxides, nitrides and other crystals with wide gaps, a cell of about twice this size changed local modes by 0.5% on average and 2.6% at most, but for one that relaxed otherwise. A 2×2×2 k-mesh changed those of about 120 defects by 0.2% on average and 3% at most. Harder PAW files at 950 eV changed 115 defects' modes by 0.5% on average and 7% at most. Moving every atom changed three defects' by at most 0.2%. A mode near a band's edge can count as local in one cell and not in another, and one can be missed if it's weakly localised, above all in a gap, or if it lies mostly on a displaced neighbour. Under 1,000 cm⁻¹ HSE06's values, which come from its forces, are now and then rough. ", "definitions": "A local mode here lies outside the perfect crystal's phonon bands (over 1% above their top, or in a gap and 2.5% clear of them), and has at least 30% of its kinetic energy on the light atoms and their neighbours. The defect's other atoms may have modes of their own, which are given apart, and only where they were calculated and lie over 2% above the bands. The point group is that of the atoms within about 3 Å of the defect, to 0.05 Å. Modes that it makes degenerate are given as one, at their mean, since the cell's shape and its k-points can split them, and can lower the point group too. Wavenumbers are harmonic unless they're called anharmonic, and are for each element's commonest isotope. Whether a mode shows in infrared absorption or Raman scattering isn't calculated. A light atom's force constants and own wavenumbers are with every other atom held, along its three principal axes, and aren't lines of a spectrum. Its quartiles are those of the wavenumbers among which its kinetic energy along that axis is shared once all atoms move. Inside the host's bands these are rough, since they rest mostly on the perfect crystal's force constants, and are no sharp lines. A small v is a vacancy.", "structure_in_r²SCAN": {"shape": "One H lies between the sites, with 1 Si at 1.47 Å. One Cl lies on a 4-fold site of C, with 4 Si at 2.22 to 2.51 Å. Those two atoms are 3.94 Å apart.", "point_group": "C1", "atoms_Å": {"H#1": "0.000 0.000 0.000", "Si#2": "1.178 0.685 -0.553", "Si#3": "3.189 4.202 -0.547", "Cl#4": "3.191 1.843 -1.392"}, "largest_force_left_eV/Å": 0.005}, "electrons_in_r²SCAN": {"net_spin_μB": 1, "moments_in_the_atoms'_spheres_μB": {"Si#3": 0.16}, "least_gap_within_one_spin_at_the_k_point_eV": 1.04, "energies_of_other_net_spins_above_it_unrelaxed_eV": {"3 μB": 3.11}}, "top_of_the_host's_phonon_bands_in_r²SCAN": "956 cm⁻¹, from the force constants of a perfect cell of 160 sites. Those lack the long-range field of the longest longitudinal optical waves, which may lie higher, or in a gap. Without that field a gap among the optical bands can also close, and a mode in it then isn't listed.", "local_modes": [{"r²SCAN_wavenumber_cm⁻¹": 2310, "degeneracy": 1, "lies": "142% above the host's phonon bands", "motion": "It mainly stretches Si#2–H#1.", "shares_of_its_kinetic_energy": {"H#1": 0.98}, "moves_for_a_longest_of_1": {"H#1": "-0.81 -0.47 0.37"}, "changes_of_bonds_with_those_moves": {"H#1–Si#2": 1.03}, "direction_of_H#1's_move": "69° from the c axis", "isotopes_in_r²SCAN": [{"change": "D in place of H at H#1", "wavenumber_cm⁻¹": 1653, "shift_cm⁻¹": -657.0, "ratio_of_H's_to_D's": 1.397}], "anharmonic_in_r²SCAN": {"fundamental_cm⁻¹": 2263, "change_from_the_harmonic_%": -2.0, "first_overtone_cm⁻¹": 4482, "fundamental_with_D_cm⁻¹": 1629, "ratio_of_H's_to_D's": 1.389, "change_in_Si#2–H#1_in_Å_and_energy_in_eV": ["-0.311 1.479", "-0.155 0.290", "0.000 0.000", "0.155 0.190", "0.311 0.635", "0.466 1.211"]}, "by_method_cm⁻¹": {"r²SCAN": 2310, "HSE06": 2317, "PBEsol": 2186, "RPBE": 2224}, "methods'_range_as_%_of_their_mean": 5.8}, {"r²SCAN_wavenumber_cm⁻¹": 1401, "degeneracy": 1, "lies": "46% above the host's phonon bands", "motion": "H#1 moves across its bond to Si#2: a bend, or wag.", "shares_of_its_kinetic_energy": {"H#1": 0.94}, "moves_for_a_longest_of_1": {"H#1": "0.49 -0.87 -0.03"}, "direction_of_H#1's_move": "88° from the c axis", "isotopes_in_r²SCAN": [{"change": "D in place of H at H#1", "wavenumber_cm⁻¹": 1040, "shift_cm⁻¹": -360.6, "ratio_of_H's_to_D's": 1.347}], "by_method_cm⁻¹": {"r²SCAN": 1401, "HSE06": 1413, "PBEsol": 1358, "RPBE": 1372}, "methods'_range_as_%_of_their_mean": 4.0}, {"r²SCAN_wavenumber_cm⁻¹": 1305, "degeneracy": 1, "lies": "36% above the host's phonon bands", "motion": "H#1 moves across its bond to Si#2: a bend, or wag.", "shares_of_its_kinetic_energy": {"H#1": 0.93}, "moves_for_a_longest_of_1": {"H#1": "0.33 0.15 0.93"}, "direction_of_H#1's_move": "22° from the c axis", "isotopes_in_r²SCAN": [{"change": "D in place of H at H#1", "no_value": "It then mixes with other modes, or no longer counts as local."}], "by_method_cm⁻¹": {"r²SCAN": 1305, "HSE06": 1302, "PBEsol": 1251, "RPBE": 1265}, "methods'_range_as_%_of_their_mean": 4.2}], "light_atoms_in_r²SCAN": [{"atom": "H#1", "neighbours_Å": {"Si#2": 1.471}, "principal_axes": [{"axis": "-0.81 -0.47 0.37", "force_constant_eV/Å²": 19.3, "own_wavenumber_cm⁻¹": 2285, "quartiles_cm⁻¹": [2310, 2310, 2310]}, {"axis": "-0.49 0.87 0.03", "force_constant_eV/Å²": 6.97, "own_wavenumber_cm⁻¹": 1371, "quartiles_cm⁻¹": [1400, 1400, 1400]}, {"axis": "0.33 0.15 0.93", "force_constant_eV/Å²": 6.03, "own_wavenumber_cm⁻¹": 1275, "quartiles_cm⁻¹": [1300, 1300, 1300]}], "harmonic_zero_point_energy_saved_by_D_meV": 89}], "bonds_by_method_Å": {"H#1–Si#2": {"r²SCAN": 1.471, "HSE06": 1.473, "PBEsol": 1.498, "RPBE": 1.488}}, "host_crystal": {"primitive_cell_Å": ["3.0779 0.0000 0.0000", "-1.5390 2.6655 0.0000", "0.0000 0.0000 10.0772"], "supercell_matrices": {"96 sites": [[4, 2, 0], [-2, 2, 0], [1, 2, 1]]}}, "run_times": ["r²SCAN relaxation, force constants and local modes, in VASP, in the small cell (97 atoms): 3,464 s on 16 vCPUs (AMD EPYC).", "HSE06 relaxation and displacements, in VASP, in the small cell (97 atoms): 2,338 s on 32 vCPUs (Intel Xeon).", "PBEsol relaxation and displacements, in VASP, in the small cell (97 atoms): 553 s on 16 vCPUs (Intel Xeon).", "RPBE relaxation and displacements, in VASP, in the small cell (97 atoms): 550 s on 16 vCPUs (AMD EPYC).", "r²SCAN single point at another spin, in VASP, in the small cell (97 atoms): 108 s on 16 vCPUs (AMD EPYC)."]}